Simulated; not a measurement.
{"formula": "TiRuB", "space_group": "Pbam", "property": "plasma frequency and Fermi velocity", "method": {"name": "r²SCAN", "program": "The DFT code and BoltzTraP2 26.3.1", "known_error": "In our tests on 28 metals, its plasma frequencies missed the measured ones by 13% in the median and were mostly too high, most of all in the magnets Fe and FeSn, at 1.7 and 2.6 times the measured."}, "notes": ["BoltzTraP2 interpolated the bands from 1624 irreducible k-points. The sums over the Fermi surface are at 300 K, without spin–orbit coupling. The plasma frequency is Drude's, unscreened. All electrons are taken to have one mean free path λ, which isn't calculated. Correlations that make electrons heavier are left out."], "structure": {"cell": {"a": 8.807, "b": 15.309, "c": 3.054}, "sites": [["Ti", "4g", 0.012, 0.0976, 0], ["Ti", "4g", 0.181, 0.7076, 0], ["Ti", "4g", 0.1914, 0.4928, 0], ["Ru", "4h", 0.0224, 0.5957, 0.5], ["Ru", "4h", 0.0696, 0.231, 0.5], ["Ru", "4h", 0.2181, 0.8604, 0.5], ["B", "4g", 0.108, 0.3318, 0], ["B", "4h", 0.1034, 0.9967, 0.5], ["B", "4h", 0.2131, 0.0996, 0.5]], "relaxed_in": "r²SCAN", "starting_structure": "a guess, made by putting other elements into another crystal's structure, and relaxing or resizing it with learned potentials"}, "values": {"plasma_frequency_eV": 2.2, "rms_fermi_velocity_1e5_m_per_s": 2.72, "resistivity_times_mean_free_path_1e-16_ohm_m2": 29.6, "lowest_plasma_frequency_eV": 1.16, "highest_plasma_frequency_eV": 3.09, "resistivity_times_mean_free_path_along_best_axis_1e-16_ohm_m2": 15.7, "resistivity_times_mean_free_path_along_worst_axis_1e-16_ohm_m2": 90.4}, "ground_state": {"method": "r²SCAN", "program": "dft", "energy_above_hull_meV_per_atom": 9, "magnetic_order": "none"}, "notes_on_the_results": {"notes": ["The plasma frequency is 3.09 eV along c, 1.91 along a and 1.16 along b, with a root mean square of 2.20. On their own k-mesh, these sums have 0.29 states per eV and atom at the Fermi level.", "The resistivity times λ is 15.7 × 10⁻¹⁶ Ω m² along c, 37.9 along a and 90.4 along b, with a harmonic mean of 29.6."]}, "run_times": {"this_property": ["r²SCAN single point with band energies, 12 runs (36 atoms, 108 k-points): from 19 s (bands at 48 k-points) to 3.0 min (bands at 541 k-points) on 16 vCPUs, summing to 21 min.", "BoltzTraP2, band interpolation and Boltzmann transport, 5 runs (36 atoms, 13 bands): from 2 s (48 irreducible k-points) to 17 s (1,624 irreducible k-points) on 4 vCPUs (AMD EPYC), summing to 30 s.", "Together these used 5.6 vCPU-hours."]}}